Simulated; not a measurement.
{"formula": "Fr2VAs2", "space_group": "Ibam", "property": "magnetic ground state among collinear orders", "method": {"name": "r²SCAN+rVV10", "program": "dft", "known_error": "On insulators without a U in our tests, it told rightly whether a magnet has a net moment or is an antiferromagnet in 124 of 135, missed measured ordered moments by 0.4 μB on average, and gave an order to 9 of 22 that really have none."}, "notes": ["The moments are spins alone, and a site's is that within a sphere whose radius is about 0.4 of its atom's shortest bond.", "The values with spin–orbit coupling rest on a further run, with no atom moved and the spins started along c. All the others leave it out.", "Nearly all the compounds of Fr from which the hull is built are copies of like elements' compounds, so a missing competing phase is likelier than usual."], "caution": "Some of these results are doubtful; see the notes after them.", "structure": {"cell": {"a": 7.853, "b": 14.708, "c": 6.371}, "sites": [["Fr", "8j", 0.155, 0.344, 0], ["V", "4a", 0, 0, 0.25], ["As", "8j", 0.1639, 0.0879, 0]], "relaxed_in": "r²SCAN+rVV10", "starting_structure": "a guess, made by putting other elements into another crystal's structure, with its cell estimated from like compounds, by learned potentials and a fit to DFT's volumes"}, "values": {"magnetic_order": "antiferromagnetic", "kind_of_order_is_decided_in_this_method": false, "net_moment_μB_per_formula_unit": 0.0, "site_moments_μB": {"V": [1.34, -1.34], "As": [0.15, -0.15]}, "with_spin_orbit": {"sizes_of_spin_moments_μB": {"V": 1.36, "As": 0.15}}, "without_it_on_the_same_k_points": {"sizes_of_spin_moments_μB": {"V": 1.35, "As": 0.15}}, "list_of_orders": [{"order": "the ground state's order (spins opposed in none of the V–V pairs at 3.19 Å, all at 7.85 Å and half at 8.34 Å)", "energy_meV_per_magnetic_atom": -0.6}, {"order": "spins opposed in none of the V–V pairs at 3.19 Å, none at 7.85 Å and all at 8.34 Å", "energy_meV_per_magnetic_atom": -0.1}, {"order": "parallel spins", "energy_meV_per_magnetic_atom": 0}, {"order": "spins opposed in half of the V–V pairs at 3.19 Å, all at 7.85 Å and half at 8.34 Å (0.9 μB on V)", "energy_meV_per_magnetic_atom": 256}]}, "ground_state": {"method": "r²SCAN+rVV10", "program": "dft", "energy_above_hull_meV_per_atom": 0}, "notes_on_the_results": {"notes": ["By their coarse meshes of k-points, the list's energies can be several meV off.", "The magnetic order is undecided, since the lowest states are too close to rank with confidence. One of them has a net moment of 1.0 μB per formula unit, and the values are for another. Spins are parallel out to 6.37 Å, and opposed in all of the V–V pairs at 7.85 Å and in half at 8.34 Å. The spins form alternating (110) layers, 6.9 Å apart.", "This is the lowest state found from ten collinear starts. The list's distances and energies, per V, are from rougher runs with fewer k-points, on the structure relaxed from parallel spins. With the full k-points, and relaxed only where that promised a gain, this state lies 0.6 meV per V below parallel spins. Relaxing this order promised next to no gain, so its structure is the one to which the parallel start relaxed. The list leaves out further states, from +256 up.", "The ground state's band edges weren't searched for again with spin–orbit coupling, so its gap with that may be too wide.", "Calculated moments can open a gap as narrow as this crystal's in one that is really a metal, as r²SCAN's do in TaSe₂, though a real gap may also be wider."]}}